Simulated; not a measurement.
{"material": "P6₃/mmc Ti₃AlC₂(0001) on F-43m LiAlSi(110)", "family": "metals on semiconductors and insulators", "design": {"substrate": "LiAlSi", "film": "Ti3AlC2", "fit": 1}, "method": "One abrupt interface between two stoichiometric slabs in vacuum, at 0 K, with the film strained to the substrate. Indices are on the axes of each space group's standard setting. Each crystal was relaxed beforehand in r²SCAN+rVV10 in VASP. The learned potential PET-MAD ranked its faces and endings, and with D3 chose the arrangement, and but for magnetic metals and some other magnets set the film's thinning and inner displacements and each slab's far face, which DFT holds as they are. r²SCAN+rVV10 in our DFT code (PAW, 480 eV, dipole correction) relaxed up to 6 Å on each side of the interface, and the same atoms of each slab alone, for up to three pairs of endings. The values are those of the pair with the highest work of separation less the cost of its two cuts, which is the potential's less what the bare slabs gain in DFT. Band edges are those of the unstrained bulk crystals in HSE06, plus any spin–orbit shift from r²SCAN in VASP, lined up by the atoms' potentials in each slab's middle, and followed to the interface along any field there.", "check_against_measurements": {"summary": "The barriers were compared with published measurements on 249 pairs, whatever face was measured and with a pair's two barriers related by its measured gap, and were 0.45 eV off for electrons and 0.53 for holes (root mean square), with the largest misses on wide gaps. Their differences between two substrates under one metal beat predicting none, though for electrons only narrowly without the gaps of over 5 eV, but those between two metals on one substrate didn't: they were 0.44 eV off against 0.38, though 70% of those measured at 0.2 eV or more had the right sign. The works were compared with those of 62 pairs, mostly from liquid drops on ceramics or glass and then raised by 28% (the median by which the solid metals' calculated surface energies exceed their liquids' measured surface tensions), and were 0.76 J/m² too high on average, most of all on nitrides, SiC and diamond, and their differences were worse than predicting none (1.04 against 0.54 J/m²). The dipole is unchecked. Where two metals' barriers were calculated to differ by 0.65 eV or more, the measured difference was typically a third of that, so a ranking of metals is the calculation's, and may not hold in real contacts. The 25 electron barriers that were calculated at 0.6 eV or less, with 1.5 eV or more for holes, were 0.5 eV too low on average. About a fifth of the library was added after this comparison: most of its magnets, ordered alloys and semimetals, every crystal of over 24 atoms, and those with Pr, Nd or a noble gas. Eleven electron barriers with those metals, seven of them Cr's, were then 0.77 eV off, or 0.43 without Cr on BN, which was 2.2 eV too low. Three more were stopped unfinished.", "properties": {"electron barrier": {"bar": "missed, with an error in a change of substrate of 0.63 eV, against a bar of 0.40 and 1.31 for predicting no change", "least_change_taken_as_resolved": "0.65 eV"}, "hole barrier": {"bar": "missed, with an error in a change of substrate of 0.80 eV, against a bar of 0.40 and 1.71 for predicting no change", "least_change_taken_as_resolved": "0.8 eV"}}, "failed": {"a barrier's change between two metals on one substrate": "an error of 0.44 eV, against a bar of 0.40 and 0.38 for predicting no change", "work of separation": "an error in a change of 1.04 J/m², against a bar of 0.45 and 0.54 for predicting no change"}}, "known_limit": "Against measurements of liquid metals on crystals with a gap, this method's works of separation did worse than predicting no change. They are those of ideal, clean faces, and can be many times the measured ones, above all on diamond, SiC and nitrides. Our DFT code often warns that a k-mesh, which is shifted off Γ, lacks the crystal's symmetry. For 107 bulk crystals with that warning, the HSE06 gaps were within 0.1 eV of VASP's. Its effect on the slabs is untested.", "warnings": ["Nothing tests how far the two crystals would react in time, or whether this interface could be grown. Other faces, endings or oxygen contents can give very different values."], "substrate": {"formula": "LiAlSi", "space_group": "F-43m", "lattice_lengths_A": [5.909, 5.909, 5.909], "face": "(110)", "cells_in_the_ending": 1, "outer_planes_before_relaxing": "LiAlSi, LiAlSi at 2.1 Å", "on_the_relaxed_bare_face": "each element's outermost atom lies at a depth of 0.0 Å for Li, 0.3 Å for Si and 0.8 Å for Al", "hse06_gap_eV": 0.46, "r2scan_rvv10_gap_without_spin_orbit_coupling_eV": 0.27, "spin_orbit_coupling_included": false, "bare_ionisation_energy_eV": 4.06, "bare_electron_affinity_eV": 3.6}, "film": {"formula": "Ti3AlC2", "space_group": "P6_3/mmc", "lattice_lengths_A": [3.067, 3.067, 18.604], "face": "(0001)", "cells_in_the_ending": 1, "outer_planes_before_relaxing": "Ti, C at 1.1 Å, Ti at 2.4 Å", "on_the_relaxed_bare_face": "each element's outermost atom lies at a depth of 0.0 Å for Ti, 1.0 Å for C and 7.0 Å for Al", "note": "The lattice lengths are the unstrained crystal's, and the bare levels the strained film's.", "bare_work_function_eV": 4.77}, "fit": "12 cells of Ti₃AlC₂(0001) on 4 of LiAlSi(110), with [11-20] along [001], in 98.7 Å² and 276 atoms; the film is strained by +4.9% and −3.7% in the plane and +0.0% along its normal", "values": {"electron_barrier_eV": 0.07, "hole_barrier_eV": 0.39, "work_of_separation_J_per_m2": 2.94, "shortest_distance_across_A": 2.57, "interface_dipole_eV": 1.11}, "standard_errors": {}, "definitions": {"electron_barrier_eV": "The substrate's conduction edge less the Fermi level.", "hole_barrier_eV": "The Fermi level less the substrate's valence edge.", "work_of_separation_J_per_m2": "The energy to part the interface into two relaxed slabs, with the film still strained.", "shortest_distance_across_A": "The shortest distance between an atom of the substrate and one of the film.", "interface_dipole_eV": "How far joining raises the film's levels against the substrate's, from where a common vacuum level puts them."}, "search": ["the learned potential PET-MAD, with D3's dispersion, relaxed 32 placings of 2 pairs of endings, and has a work of separation of 3.20 J/m² for this one", "LiAlSi ends, before relaxing and in one cell of its face, in LiAlSi, LiAlSi at 2.1 Å", "Ti₃AlC₂ ends, before relaxing and in one cell of its face, in Ti, C at 1.1 Å, Ti at 2.4 Å"], "other_endings": ["in the same DFT with Ti₃AlC₂ ending in Al, Ti at 2.3 Å, which ranks 1.25 J/m² behind: electron barrier 0.04 eV, hole barrier 0.42 eV, dipole +0.78 eV and work of separation 1.70 J/m², with a bare work function of 4.42 eV for Ti₃AlC₂ and Al–Si nearest across (its joined cell's furthest atom, of Li, moved 0.79 Å)"], "bonding": "shortest distance across 2.57 Å (Ti–Si, the film's atom first); contacts within 1.17 times their covalent radii and 0.7 Å of both atoms' shortest: Ti–Si 10.1 per nm² at 2.57–3.16 Å, Ti–Al 11.1 per nm² at 2.71–3.15 Å, Ti–Li 11.1 per nm² at 2.77–3.31 Å", "structure": {"cell_A": [[0.0, 5.909, 0.0], [-16.712, 0.0, 0.0], [0.0, 0.0, 53.76]], "symbols": "Li Al Si Li Al Si Li Al Si Li Al Si Li Al Si Li Al Si Li Al Si Li Al Si Li Al Si Li Al Si Li Al Si Li Al Si Li Al Si Li Al Si Li Al Si Li Al Si Li Al Si Li Al Si Li Al Si Li Al Si Li Al Si Li Al Si Li Al Si Li Al Si Li Al Si Li Al Si Li Al Si Li Al Si Li Al Si Li Al Si Li Al Si Li Al Si Li Al Si Li Al Si Li Al Si Li Al Si Li Al Si Li Al Si Li Al Si Li Al Si Li Al Si Li Al Si Li Al Si Li Al Si Al Ti C Ti C Ti Al Ti C Ti C Ti Al Ti C Ti C Ti Al Ti C Ti C Ti Al Ti C Ti C Ti Al Ti C Ti C Ti Al Ti C Ti C Ti Al Ti C Ti C Ti Al Ti C Ti C Ti Al Ti C Ti C Ti Al Ti C Ti C Ti Al Ti C Ti C Ti Al Ti C Ti C Ti Al Ti C Ti C Ti Al Ti C Ti C Ti Al Ti C Ti C Ti Al Ti C Ti C Ti Al Ti C Ti C Ti Al Ti C Ti C Ti Al Ti C Ti C Ti Al Ti C Ti C Ti Al Ti C Ti C Ti Al Ti C Ti C Ti Al Ti C Ti C Ti", "substrate_atoms": 132, "positions_from_the_learned_potential_A": [[-12.53, 0.16, 7.01], [-8.35, 3.34, 7.79], [-10.44, 4.47, 7.26], [-10.44, 2.92, 9.46], [-10.44, 5.86, 9.36], [-8.35, 1.43, 9.39], [-12.53, 0.01, 11.5], [-12.53, 2.97, 11.49], [-10.44, 4.44, 11.51], [-10.45, 2.95, 13.57], [-10.45, 0.0, 13.57], [-12.53, 1.48, 13.57], [-8.36, 5.91, 15.66], [-12.53, 2.95, 15.66], [-10.45, 4.43, 15.66], [-10.45, 2.95, 17.75], [-10.45, 0.0, 17.75], [-12.53, 1.48, 17.75], [-12.53, 0.0, 19.84], [-8.36, 2.95, 19.84], [-10.45, 4.43, 19.84], [-10.45, 2.95, 21.93], [-10.45, 5.91, 21.93], [-8.36, 1.48, 21.93], [-12.54, 0.01, 24.0], [-12.53, 2.98, 23.98], [-10.44, 4.49, 24.0], [-10.47, 3.2, 26.13], [-10.44, 0.19, 26.04], [-12.53, 1.56, 26.03], [-12.74, 0.21, 28.09], [-12.32, 2.98, 28.18], [-10.52, 4.89, 28.22], [-8.35, 0.16, 7.01], [-4.18, 3.34, 7.79], [-6.27, 4.47, 7.26], [-6.27, 2.92, 9.46], [-6.26, 5.86, 9.36], [-4.17, 1.43, 9.39], [-8.36, 0.01, 11.5], [-8.35, 2.97, 11.49], [-6.27, 4.44, 11.51], [-6.27, 2.95, 13.57], [-6.27, 0.0, 13.57], [-8.36, 1.48, 13.57], [-4.18, 5.91, 15.66], [-8.36, 2.95, 15.66], [-6.27, 4.43, 15.66], [-6.27, 2.95, 17.75], [-6.27, 0.0, 17.75], [-8.36, 1.48, 17.75], [-8.36, 0.0, 19.84], [-4.18, 2.95, 19.84], [-6.27, 4.43, 19.84], [-6.27, 2.95, 21.93], [-6.27, 5.91, 21.93], [-4.18, 1.48, 21.93], [-8.34, 0.05, 24.03], [-8.36, 3.02, 23.97], [-6.28, 4.45, 24.05], [-6.21, 3.11, 26.28], [-6.3, 0.09, 26.16], [-8.37, 1.68, 26.05], [-8.4, 0.48, 28.14], [-8.57, 3.28, 28.21], [-6.31, 4.75, 28.4], [-4.18, 0.16, 7.01], [-16.71, 3.34, 7.79], [-2.09, 4.47, 7.26], [-2.09, 2.92, 9.46], [-2.08, 5.86, 9.36], [-16.71, 1.43, 9.39], [-4.18, 0.01, 11.5], [-4.18, 2.97, 11.49], [-2.09, 4.44, 11.51], [-2.09, 2.95, 13.57], [-2.09, 0.0, 13.57], [-4.18, 1.48, 13.57], [-0.0, 5.91, 15.66], [-4.18, 2.95, 15.66], [-2.09, 4.43, 15.66], [-2.09, 2.95, 17.75], [-2.09, 0.0, 17.75], [-4.18, 1.48, 17.75], [-4.18, 0.0, 19.84], [-0.0, 2.95, 19.84], [-2.09, 4.43, 19.84], [-2.09, 2.95, 21.93], [-2.09, 5.91, 21.93], [-0.0, 1.48, 21.93], [-4.18, 5.86, 23.98], [-4.19, 2.92, 24.01], [-2.09, 4.36, 24.0], [-2.08, 2.85, 26.1], [-2.1, 5.76, 26.07], [-4.18, 1.4, 26.03], [-3.97, 5.67, 28.05], [-4.18, 2.55, 28.23], [-2.04, 4.05, 28.29], [-16.71, 0.16, 7.01], [-12.53, 3.34, 7.79], [-14.62, 4.47, 7.26], [-14.62, 2.92, 9.46], [-14.62, 5.86, 9.36], [-12.53, 1.43, 9.39], [-16.71, 0.01, 11.5], [-16.71, 2.97, 11.49], [-14.62, 4.44, 11.51], [-14.62, 2.95, 13.57], [-14.62, 0.0, 13.57], [0.0, 1.48, 13.57], [-12.53, 5.91, 15.66], [0.0, 2.95, 15.66], [-14.62, 4.43, 15.66], [-14.62, 2.95, 17.75], [-14.62, 0.0, 17.75], [0.0, 1.48, 17.75], [0.0, 0.0, 19.84], [-12.53, 2.95, 19.84], [-14.62, 4.43, 19.84], [-14.62, 2.95, 21.93], [-14.62, 5.91, 21.93], [-12.53, 1.48, 21.93], [-0.01, 5.82, 23.95], [-16.71, 2.89, 24.02], [-14.62, 4.4, 24.02], [-14.67, 2.93, 26.18], [-14.6, 5.82, 26.11], [-16.71, 1.29, 26.04], [-0.06, 5.49, 27.98], [-0.05, 2.43, 28.22], [-14.63, 4.18, 28.41], [-0.56, 2.2, 46.75], [-2.37, 2.2, 44.51], [-1.43, 0.72, 43.44], [-0.51, 2.2, 42.15], [-2.37, 2.2, 40.86], [-1.43, 0.72, 39.79], [-0.48, 2.2, 37.5], [-1.43, 0.72, 35.22], [-2.37, 2.2, 34.15], [-0.52, 2.22, 32.87], [-1.42, 0.76, 31.55], [-2.37, 2.24, 30.45], [-3.34, 3.68, 46.75], [-5.15, 3.68, 44.51], [-4.22, 2.2, 43.44], [-3.29, 3.68, 42.15], [-5.15, 3.68, 40.86], [-4.21, 2.2, 39.79], [-3.26, 3.68, 37.5], [-4.21, 2.2, 35.22], [-5.15, 3.67, 34.16], [-3.31, 3.68, 32.86], [-4.21, 2.19, 31.58], [-5.17, 3.67, 30.54], [-0.56, 5.15, 46.75], [-2.37, 5.15, 44.51], [-1.43, 3.67, 43.44], [-0.51, 5.15, 42.15], [-2.37, 5.15, 40.86], [-1.43, 3.68, 39.79], [-0.48, 5.15, 37.5], [-1.43, 3.68, 35.22], [-2.37, 5.16, 34.16], [-0.51, 5.17, 32.88], [-1.45, 3.7, 31.59], [-2.36, 5.18, 30.56], [-3.34, 0.72, 46.75], [-5.15, 0.72, 44.51], [-4.22, 5.15, 43.44], [-3.29, 0.72, 42.15], [-5.15, 0.72, 40.86], [-4.21, 5.15, 39.79], [-3.26, 0.72, 37.5], [-4.21, 5.15, 35.22], [-5.15, 0.72, 34.16], [-3.29, 0.74, 32.85], [-4.22, 5.16, 31.53], [-5.19, 0.73, 30.48], [-6.13, 2.2, 46.75], [-7.94, 2.2, 44.51], [-7.0, 0.72, 43.44], [-6.08, 2.2, 42.15], [-7.94, 2.2, 40.86], [-7.0, 0.72, 39.79], [-6.05, 2.2, 37.5], [-7.0, 0.72, 35.22], [-7.94, 2.19, 34.16], [-6.06, 2.18, 32.87], [-6.99, 0.67, 31.57], [-7.96, 2.16, 30.62], [-8.91, 3.68, 46.75], [-10.73, 3.68, 44.51], [-9.79, 2.2, 43.44], [-8.87, 3.68, 42.15], [-10.72, 3.68, 40.86], [-9.78, 2.2, 39.79], [-8.84, 3.68, 37.5], [-9.78, 2.2, 35.22], [-10.73, 3.67, 34.15], [-8.88, 3.66, 32.88], [-9.79, 2.15, 31.58], [-10.69, 3.63, 30.49], [-6.13, 5.15, 46.75], [-7.94, 5.15, 44.51], [-7.0, 3.67, 43.44], [-6.08, 5.15, 42.15], [-7.94, 5.15, 40.86], [-7.0, 3.68, 39.79], [-6.05, 5.15, 37.5], [-7.0, 3.68, 35.22], [-7.94, 5.14, 34.16], [-6.07, 5.14, 32.87], [-7.01, 3.65, 31.6], [-7.94, 5.07, 30.5], [-8.91, 0.72, 46.75], [-10.73, 0.72, 44.51], [-9.79, 5.15, 43.44], [-8.87, 0.72, 42.15], [-10.72, 0.72, 40.86], [-9.78, 5.15, 39.79], [-8.84, 0.72, 37.5], [-9.78, 5.15, 35.22], [-10.73, 0.72, 34.15], [-8.87, 0.69, 32.87], [-9.8, 5.13, 31.56], [-10.73, 0.69, 30.45], [-11.7, 2.2, 46.75], [-13.51, 2.2, 44.51], [-12.57, 0.72, 43.44], [-11.65, 2.2, 42.15], [-13.51, 2.2, 40.86], [-12.57, 0.72, 39.79], [-11.62, 2.2, 37.5], [-12.57, 0.72, 35.22], [-13.51, 2.2, 34.16], [-11.64, 2.19, 32.85], [-12.56, 0.73, 31.54], [-13.54, 2.22, 30.51], [-14.48, 3.68, 46.75], [-16.3, 3.68, 44.51], [-15.36, 2.2, 43.44], [-14.44, 3.68, 42.15], [-16.29, 3.68, 40.86], [-15.35, 2.2, 39.79], [-14.41, 3.68, 37.5], [-15.36, 2.2, 35.22], [-16.3, 3.68, 34.16], [-14.44, 3.68, 32.88], [-15.37, 2.23, 31.57], [-16.31, 3.74, 30.5], [-11.7, 5.15, 46.75], [-13.51, 5.15, 44.51], [-12.57, 3.67, 43.44], [-11.65, 5.15, 42.15], [-13.51, 5.15, 40.86], [-12.57, 3.68, 39.79], [-11.62, 5.15, 37.5], [-12.57, 3.68, 35.22], [-13.51, 5.16, 34.16], [-11.65, 5.15, 32.85], [-12.57, 3.67, 31.56], [-13.55, 5.14, 30.57], [-14.48, 0.72, 46.75], [-16.3, 0.72, 44.51], [-15.36, 5.15, 43.44], [-14.44, 0.72, 42.15], [-16.29, 0.72, 40.86], [-15.35, 5.15, 39.79], [-14.41, 0.72, 37.5], [-15.36, 5.15, 35.22], [-16.3, 0.73, 34.16], [-14.43, 0.74, 32.87], [-15.36, 5.18, 31.61], [-16.3, 0.77, 30.56]], "relaxed_positions_A": [[-12.53, 0.16, 7.01], [-8.35, 3.34, 7.79], [-10.44, 4.47, 7.26], [-10.44, 2.92, 9.46], [-10.44, 5.86, 9.36], [-8.35, 1.43, 9.39], [-12.53, 0.01, 11.5], [-12.53, 2.97, 11.49], [-10.44, 4.44, 11.51], [-10.45, 2.95, 13.57], [-10.45, 0.0, 13.57], [-12.53, 1.48, 13.57], [-8.36, 5.91, 15.66], [-12.53, 2.95, 15.66], [-10.45, 4.43, 15.66], [-10.45, 2.95, 17.75], [-10.45, 0.0, 17.75], [-12.53, 1.48, 17.75], [-12.53, 0.0, 19.84], [-8.36, 2.95, 19.84], [-10.45, 4.43, 19.84], [-10.45, 2.95, 21.93], [-10.45, 5.91, 21.93], [-8.36, 1.48, 21.93], [-12.56, 0.03, 24.02], [-12.54, 2.99, 23.98], [-10.45, 4.5, 24.01], [-10.49, 3.21, 26.14], [-10.46, 0.22, 26.07], [-12.56, 1.58, 26.06], [-12.78, 0.28, 28.13], [-12.34, 3.0, 28.2], [-10.57, 4.91, 28.26], [-8.35, 0.16, 7.01], [-4.18, 3.34, 7.79], [-6.27, 4.47, 7.26], [-6.27, 2.92, 9.46], [-6.26, 5.86, 9.36], [-4.17, 1.43, 9.39], [-8.36, 0.01, 11.5], [-8.35, 2.97, 11.49], [-6.27, 4.44, 11.51], [-6.27, 2.95, 13.57], [-6.27, 0.0, 13.57], [-8.36, 1.48, 13.57], [-4.18, 5.91, 15.66], [-8.36, 2.95, 15.66], [-6.27, 4.43, 15.66], [-6.27, 2.95, 17.75], [-6.27, 0.0, 17.75], [-8.36, 1.48, 17.75], [-8.36, 0.0, 19.84], [-4.18, 2.95, 19.84], [-6.27, 4.43, 19.84], [-6.27, 2.95, 21.93], [-6.27, 5.91, 21.93], [-4.18, 1.48, 21.93], [-8.35, 0.08, 24.05], [-8.37, 3.03, 23.97], [-6.3, 4.45, 24.06], [-6.17, 3.13, 26.38], [-6.36, 0.1, 26.15], [-8.37, 1.74, 26.09], [-8.49, 0.5, 28.14], [-8.6, 3.32, 28.23], [-6.38, 4.91, 28.47], [-4.18, 0.16, 7.01], [-16.71, 3.34, 7.79], [-2.09, 4.47, 7.26], [-2.09, 2.92, 9.46], [-2.08, 5.86, 9.36], [-16.71, 1.43, 9.39], [-4.18, 0.01, 11.5], [-4.18, 2.97, 11.49], [-2.09, 4.44, 11.51], [-2.09, 2.95, 13.57], [-2.09, 0.0, 13.57], [-4.18, 1.48, 13.57], [0.0, 5.91, 15.66], [-4.18, 2.95, 15.66], [-2.09, 4.43, 15.66], [-2.09, 2.95, 17.75], [-2.09, 0.0, 17.75], [-4.18, 1.48, 17.75], [-4.18, 0.0, 19.84], [0.0, 2.95, 19.84], [-2.09, 4.43, 19.84], [-2.09, 2.95, 21.93], [-2.09, 5.91, 21.93], [0.0, 1.48, 21.93], [-4.19, 5.84, 23.96], [-4.21, 2.91, 24.02], [-2.1, 4.34, 24.01], [-2.1, 2.8, 26.1], [-2.12, 5.72, 26.08], [-4.2, 1.35, 26.04], [-4.04, 5.49, 27.97], [-4.15, 2.31, 28.31], [-2.12, 3.95, 28.34], [-16.71, 0.16, 7.01], [-12.53, 3.34, 7.79], [-14.62, 4.47, 7.26], [-14.62, 2.92, 9.46], [-14.62, 5.86, 9.36], [-12.53, 1.43, 9.39], [-16.71, 0.01, 11.5], [-16.71, 2.97, 11.49], [-14.62, 4.44, 11.51], [-14.62, 2.95, 13.57], [-14.62, 0.0, 13.57], [0.0, 1.48, 13.57], [-12.53, 5.91, 15.66], [0.0, 2.95, 15.66], [-14.62, 4.43, 15.66], [-14.62, 2.95, 17.75], [-14.62, 0.0, 17.75], [0.0, 1.48, 17.75], [0.0, 0.0, 19.84], [-12.53, 2.95, 19.84], [-14.62, 4.43, 19.84], [-14.62, 2.95, 21.93], [-14.62, 5.91, 21.93], [-12.53, 1.48, 21.93], [-0.01, 5.82, 23.95], [-16.71, 2.88, 24.02], [-14.63, 4.4, 24.03], [-14.71, 2.92, 26.18], [-14.62, 5.8, 26.15], [-16.73, 1.27, 26.08], [-0.17, 5.48, 28.01], [-0.1, 2.39, 28.26], [-14.68, 4.24, 28.43], [-0.52, 2.21, 46.78], [-2.33, 2.21, 44.54], [-1.39, 0.73, 43.47], [-0.47, 2.21, 42.18], [-2.33, 2.21, 40.89], [-1.39, 0.74, 39.82], [-0.44, 2.21, 37.53], [-1.39, 0.73, 35.25], [-2.34, 2.22, 34.18], [-0.47, 2.23, 32.9], [-1.36, 0.78, 31.6], [-2.3, 2.25, 30.5], [-3.31, 3.69, 46.78], [-5.12, 3.69, 44.54], [-4.18, 2.21, 43.47], [-3.26, 3.69, 42.18], [-5.11, 3.69, 40.89], [-4.18, 2.21, 39.82], [-3.23, 3.69, 37.53], [-4.18, 2.21, 35.25], [-5.12, 3.69, 34.18], [-3.26, 3.7, 32.88], [-4.16, 2.22, 31.59], [-5.13, 3.68, 30.52], [-0.52, 5.17, 46.78], [-2.33, 5.17, 44.54], [-1.39, 3.69, 43.47], [-0.47, 5.17, 42.18], [-2.33, 5.17, 40.89], [-1.39, 3.69, 39.82], [-0.44, 5.17, 37.53], [-1.39, 3.69, 35.25], [-2.34, 5.17, 34.18], [-0.47, 5.18, 32.91], [-1.4, 3.72, 31.61], [-2.31, 5.22, 30.56], [-3.31, 0.74, 46.78], [-5.12, 0.73, 44.54], [-4.18, 5.17, 43.47], [-3.26, 0.74, 42.18], [-5.11, 0.73, 40.89], [-4.18, 5.17, 39.82], [-3.23, 0.74, 37.53], [-4.18, 5.17, 35.25], [-5.12, 0.73, 34.18], [-3.26, 0.76, 32.88], [-4.18, 5.17, 31.55], [-5.13, 0.74, 30.51], [-6.09, 2.21, 46.78], [-7.9, 2.21, 44.54], [-6.96, 0.73, 43.47], [-6.04, 2.21, 42.18], [-7.9, 2.21, 40.89], [-6.96, 0.74, 39.82], [-6.01, 2.21, 37.53], [-6.96, 0.73, 35.25], [-7.91, 2.2, 34.19], [-6.02, 2.2, 32.89], [-6.95, 0.69, 31.6], [-7.91, 2.16, 30.6], [-8.88, 3.69, 46.78], [-10.69, 3.69, 44.54], [-9.75, 2.21, 43.47], [-8.83, 3.69, 42.18], [-10.69, 3.69, 40.89], [-9.75, 2.21, 39.82], [-8.8, 3.69, 37.53], [-9.75, 2.21, 35.25], [-10.69, 3.68, 34.18], [-8.83, 3.67, 32.9], [-9.74, 2.17, 31.61], [-10.64, 3.64, 30.52], [-6.09, 5.17, 46.78], [-7.9, 5.17, 44.54], [-6.96, 3.69, 43.47], [-6.04, 5.17, 42.18], [-7.9, 5.17, 40.89], [-6.96, 3.69, 39.82], [-6.01, 5.17, 37.53], [-6.96, 3.69, 35.25], [-7.9, 5.16, 34.18], [-6.04, 5.16, 32.89], [-6.96, 3.66, 31.6], [-7.92, 5.11, 30.54], [-8.88, 0.74, 46.78], [-10.69, 0.73, 44.54], [-9.75, 5.17, 43.47], [-8.83, 0.74, 42.18], [-10.69, 0.73, 40.89], [-9.75, 5.17, 39.82], [-8.8, 0.74, 37.53], [-9.75, 5.17, 35.25], [-10.69, 0.73, 34.18], [-8.83, 0.71, 32.9], [-9.77, 5.14, 31.6], [-10.68, 0.71, 30.5], [-11.66, 2.21, 46.78], [-13.47, 2.21, 44.54], [-12.53, 0.73, 43.47], [-11.61, 2.21, 42.18], [-13.47, 2.21, 40.89], [-12.53, 0.74, 39.82], [-11.58, 2.21, 37.53], [-12.53, 0.73, 35.25], [-13.47, 2.21, 34.18], [-11.61, 2.2, 32.89], [-12.5, 0.74, 31.57], [-13.5, 2.22, 30.55], [-14.45, 3.69, 46.78], [-16.26, 3.69, 44.54], [-15.32, 2.21, 43.47], [-14.4, 3.69, 42.18], [-16.26, 3.69, 40.89], [-15.32, 2.21, 39.82], [-14.37, 3.69, 37.53], [-15.32, 2.21, 35.25], [-16.26, 3.7, 34.19], [-14.4, 3.69, 32.91], [-15.33, 2.24, 31.6], [-16.27, 3.75, 30.55], [-11.66, 5.17, 46.78], [-13.47, 5.17, 44.54], [-12.53, 3.69, 43.47], [-11.61, 5.17, 42.18], [-13.47, 5.17, 40.89], [-12.53, 3.69, 39.82], [-11.58, 5.17, 37.53], [-12.53, 3.69, 35.25], [-13.47, 5.17, 34.19], [-11.6, 5.16, 32.88], [-12.53, 3.68, 31.58], [-13.52, 5.17, 30.59], [-14.45, 0.74, 46.78], [-16.26, 0.73, 44.54], [-15.32, 5.17, 43.47], [-14.4, 0.74, 42.18], [-16.26, 0.73, 40.89], [-15.32, 5.17, 39.82], [-14.37, 0.74, 37.53], [-15.32, 5.17, 35.25], [-16.27, 0.74, 34.19], [-14.39, 0.75, 32.91], [-15.31, 5.18, 31.65], [-16.24, 0.76, 30.58]], "largest_force_eV_per_A": 0.048}, "run_times": ["structure search with the learned potential PET-MAD and D3 (276 atoms): 353 s on 16 vCPUs (AMD EPYC).", "r²SCAN+rVV10 potentials and edges of a bulk crystal in our DFT code (3 atoms): 9 s on 16 vCPUs (Intel Xeon).", "HSE06 band edges of a bulk crystal in our DFT code (3 atoms): 5 s on 16 vCPUs (AMD EPYC).", "r²SCAN+rVV10 relaxation of a slab in our DFT code, 5 runs (132 to 276 atoms): 123 to 1,150 s each on 16 vCPUs (AMD EPYC, Intel Xeon).", "r²SCAN+rVV10 single point of a slab in our DFT code, 2 runs (276 atoms): 363 to 447 s each on 60 vCPUs (Intel Xeon).", "r²SCAN+rVV10 single point of a slab in our DFT code, 3 runs (132 to 144 atoms): 74 to 216 s each on 16 vCPUs (AMD EPYC)."]}